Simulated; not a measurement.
{"formula": "Ba4Pd3NbO12", "space_group": "R-3m", "property": "Bader charges", "method": {"name": "r²SCAN, with Bader's analysis of the density", "program": "our DFT code", "known_error": "In our tests on over 100 crystals, our DFT code's and VASP's mean charges of an element differed by 0.01 e in the median, and by about 0.3 e at most, in perchlorates, where our DFT code's match a calculation with all the electrons."}, "notes": ["Sites are numbered by element in the order of the structure's list, and are given only where an element's atoms differ by 0.05 e or more.", "A Bader charge is not an oxidation state: in a salt it's usually smaller, and in an alloy it also counts how the atoms share the space.", "Our own script averages the atoms' charges, and gives any maximum of the density on a bond between two like atoms of a non-metal or metalloid to those atoms.", "Electrons between the atoms, as in an electride, count as an atom's unless the density has a maximum there.", "The remaining notes are on the crystal's structure and ground state.", "Without a U, r²SCAN can turn an insulating oxide or halide with moments into a metal.", "r²SCAN can give a metal moments that are too large, or that the real one lacks, and can choose the wrong order."], "caution": "The crystal's structure or ground state is in some doubt; see the notes after the results.", "structure": {"cell": {"a": 5.772, "c": 29.357}, "sites": [["Ba", "6c", 0, 0, 0.2135], ["Ba", "6c", 0, 0, 0.3725], ["Pd", "3a", 0, 0, 0], ["Pd", "6c", 0, 0, 0.0903], ["Nb", "3b", 0, 0, 0.5], ["O", "18h", 0.1542, 0.8458, 0.956], ["O", "18h", 0.162, 0.838, 0.5385]], "relaxed_in": "r²SCAN", "starting_structure": "a guess, made by putting other elements into another crystal's structure, and relaxing or resizing it with learned potentials"}, "values": {"mean_charges_e": {"Ba": 1.63, "Pd": 1.36, "Nb": 2.79, "O": -1.12}, "charges_of_unlike_sites_e": {"O1": -1.03, "O2": -1.2}, "mean_basin_volumes_Å3": {"Ba": 22.5, "Pd": 11.0, "Nb": 8.8, "O": 12.6}}, "ground_state": {"method": "r²SCAN", "program": "our DFT code", "energy_above_hull_meV_per_atom": 25, "magnetic_order": "ferromagnetic", "kind_of_order_is_decided_in_this_method": false}, "notes_on_the_results": {"notes": ["The remaining notes are on the crystal's structure and ground state.", "The magnetic order is undecided, since the lowest states are too close to rank with confidence.", "The Pd ions lie on a symmetry axis and, by a rough count from the net moment, may have their d level partly filled, and no run started from a Jahn–Teller distortion that alternates from ion to ion. So r²SCAN could have missed a gap that needs such a distortion, or an order of the orbitals or charges.", "The ground state's Fermi level lies about 0.2 eV above a gap of about 1.3 eV, with 1 electron between them for every 20 atoms."]}, "run_times": {"this_property": ["Our DFT code, r²SCAN single point with Bader charges (20 atoms, 392 k-points, spin-polarised): 41 s on 16 vCPUs (AMD EPYC)."]}}